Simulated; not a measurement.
{"material": "R-3 La₄Ti₃O₁₂(0001) on R-3m KPrTe₂(0001)", "family": "junctions of semiconductors and insulators", "design": {"substrate": "KPrTe2", "film": "La4Ti3O12", "fit": 1}, "method": "One abrupt interface between two stoichiometric slabs in vacuum, at 0 K, with the film strained to the substrate. Indices are on the axes of each space group's standard setting. Each crystal was relaxed beforehand in r²SCAN+rVV10 in VASP. The learned potential PET-MAD ranked its faces and endings, and with D3 chose the arrangement, and but for magnetic metals and some other magnets set the film's thinning and inner displacements and each slab's far face, which DFT holds as they are. r²SCAN+rVV10 in our DFT code (PAW, 480 eV, dipole correction) relaxed up to 6 Å on each side of the interface, and the same atoms of each slab alone, for up to three pairs of endings. The values are those of the pair with the highest work of separation less the cost of its two cuts, which is the potential's less what the bare slabs gain in DFT. Band edges are those of the unstrained bulk crystals in HSE06, plus any spin–orbit shift from r²SCAN in VASP, lined up by the atoms' potentials in each slab's middle, and followed to the interface along any field there.", "check_against_measurements": {"summary": "The valence offsets were compared with published measurements on 103 pairs, whatever face was measured, and the conduction offsets on 40, many of them derived from measured gaps. They were 0.91 and 0.93 eV off (root mean square). Half of the valence offsets were within 0.38 eV, but 19 missed by over 1 eV, and the worst by 3.9 eV. Sorted afterwards, those with a face that is said to be made neutral by a partly filled plane, or with a warning of a field, did no better than predicting no change, and those with a gap of over 6 eV were about 1.2 eV off. The work and the dipole are unchecked. About a fifth of the library was added after this comparison: most of its magnets, ordered alloys and semimetals, every crystal of over 24 atoms, and those with Pr, Nd or a noble gas.", "properties": {"valence offset": {"bar": "missed, with a mean error in a change of 0.92 eV, against a bar of 0.35 and 1.76 for predicting no change", "least_change_taken_as_resolved": "0.95 eV"}, "conduction offset": {"bar": "missed, with a mean error in a change of 0.70 eV, against a bar of 0.35 and 1.42 for predicting no change", "least_change_taken_as_resolved": "0.95 eV"}}}, "known_limit": "Our DFT code often warns that a k-mesh, which is shifted off Γ, lacks the crystal's symmetry. For 107 bulk crystals with that warning, the HSE06 gaps were within 0.1 eV of VASP's. Its effect on the slabs is untested.", "warnings": ["The 4f electrons of Pr are held in the core, as for a trivalent atom, by pslibrary's PAW files with an added f projector that was set by agreement with VASP.", "In real KPrTe₂, 4f levels can lie inside this gap, which may then be narrower, and neither code has them.", "Nothing tests how far the two crystals would react in time, or whether this interface could be grown. Other faces, endings or oxygen contents can give very different values."], "caution": "Some of these results are doubtful; see the notes after them.", "substrate": {"formula": "KPrTe2", "space_group": "R-3m", "lattice_lengths_A": [4.626, 4.626, 24.361], "face": "(0001)", "cells_in_the_ending": 2, "outer_planes_before_relaxing": "K, Te₂ at 2.3 Å", "on_the_relaxed_bare_face": "each element's outermost atom lies at a depth of 0.0 Å for K, 1.9 Å for Te and 3.7 Å for Pr", "hse06_gap_eV": 1.6, "r2scan_rvv10_gap_without_spin_orbit_coupling_eV": 1.53, "spin_orbit_coupling_included": true, "bare_ionisation_energy_eV": 2.29, "bare_electron_affinity_eV": 0.69}, "film": {"formula": "La4Ti3O12", "space_group": "R-3", "lattice_lengths_A": [5.55, 5.55, 26.082], "face": "(0001)", "cells_in_the_ending": 1, "outer_planes_before_relaxing": "La, O₃ at 0.3 Å, Ti at 1.1 Å, LaO₃ at 2.4 Å", "on_the_relaxed_bare_face": "each element's outermost atom lies at a depth of 0.0 Å for La, 0.1 Å for O and 1.0 Å for Ti", "note": "The lattice lengths are the unstrained crystal's, and the bare levels the strained film's.", "hse06_gap_eV": 4.5, "r2scan_rvv10_gap_without_spin_orbit_coupling_eV": 3.38, "spin_orbit_coupling_included": true, "bare_ionisation_energy_eV": 5.64, "bare_electron_affinity_eV": 1.14}, "fit": "3 cells of La₄Ti₃O₁₂(0001) on 4 of KPrTe₂(0001), with [01-10] along [1-210], in 74.1 Å² and 219 atoms; the film is strained by −3.7% and −3.7% in the plane and +3.3% along its normal", "values": {"valence_offset_eV": -1.62, "conduction_offset_eV": 1.28, "work_of_separation_J_per_m2": 0.77, "shortest_distance_across_A": 2.51, "interface_dipole_eV": 1.73, "alignment": "straddling (type I), with the lower conduction edge in KPrTe₂ and the higher valence edge in KPrTe₂"}, "standard_errors": {}, "definitions": {"valence_offset_eV": "The film's valence edge less the substrate's.", "conduction_offset_eV": "The film's conduction edge less the substrate's.", "work_of_separation_J_per_m2": "The energy to part the interface into two relaxed slabs, with the film still strained.", "shortest_distance_across_A": "The shortest distance between an atom of the substrate and one of the film.", "interface_dipole_eV": "How far joining raises the film's levels against the substrate's, from where a common vacuum level puts them."}, "search": ["the learned potential PET-MAD, with D3's dispersion, relaxed 32 placings, and has a work of separation of 0.88 J/m² for this one", "KPrTe₂(0001) is made neutral by a partly filled outer plane, and ends, before relaxing and in 2 cells of its face, in K, Te₂ at 2.3 Å", "La₄Ti₃O₁₂ ends, before relaxing and in one cell of its face, in La, O₃ at 0.3 Å, Ti at 1.1 Å, LaO₃ at 2.4 Å", "the potential has no spin, and was given La in place of Pr"], "other_endings": [], "bonding": "shortest distance across 2.51 Å (O–K, the film's atom first); contacts within 1.17 times their covalent radii and 0.7 Å of both atoms' shortest: O–K 8.1 per nm² at 2.51–2.57 Å, La–Te 4.0 per nm² at 3.87–3.88 Å", "structure": {"cell_A": [[-9.252, 0.0, 0.0], [4.626, -8.013, 0.0], [0.0, 0.0, 64.0]], "symbols": "K Te Te Pr Pr Te Te K K Te Te Pr Pr Te Te K K Te Te Pr Pr Te Te K K Te Te Pr Pr Te Te K K Te Te Pr Pr Te Te K K Te Te Pr Pr Te Te K La O O O Ti La O O O Ti O O O La Ti O O O La La O O O Ti La O O O Ti O O O La Ti O O O La La O O O Ti La O O O Ti O O O La Ti O O O La La O O O Ti La O O O Ti O O O La Ti O O O La La O O O Ti La O O O Ti O O O La Ti O O O La La O O O Ti La O O O Ti O O O La Ti O O O La La O O O Ti La O O O Ti O O O La Ti O O O La La O O O Ti La O O O Ti O O O La Ti O O O La La O O O Ti La O O O Ti O O O La Ti O O O La", "substrate_atoms": 48, "positions_from_the_learned_potential_A": [[-2.34, -4.02, 6.91], [-4.65, -5.36, 8.85], [-2.29, -1.33, 8.82], [0.02, -2.67, 10.64], [-4.65, -2.68, 10.65], [-2.31, -4.01, 12.44], [-0.0, -0.0, 12.44], [-2.31, -1.34, 14.72], [-4.63, -5.34, 14.72], [-4.63, -2.67, 17.0], [0.0, -2.67, 17.0], [-6.94, -4.01, 18.78], [-2.31, -4.01, 18.78], [-2.31, -1.34, 20.56], [-4.63, -5.34, 20.56], [0.0, -2.67, 22.84], [-4.63, -2.67, 22.84], [-2.31, -4.01, 25.12], [-6.94, -4.01, 25.12], [-4.64, -5.39, 26.93], [-2.34, -1.3, 26.92], [-0.01, -2.58, 28.67], [-4.7, -2.72, 28.67], [-2.32, -4.0, 30.46], [-4.65, -0.02, 6.91], [-6.96, -1.35, 8.85], [0.02, -5.33, 8.82], [2.33, -6.67, 10.64], [-2.33, -6.69, 10.65], [-4.63, -0.0, 12.44], [2.31, -4.01, 12.44], [0.0, -5.34, 14.72], [-6.94, -1.34, 14.72], [-2.31, -6.68, 17.0], [2.31, -6.68, 17.0], [-9.25, -0.0, 18.78], [-4.63, -0.0, 18.78], [-0.0, -5.34, 20.56], [-6.94, -1.34, 20.56], [2.31, -6.68, 22.84], [-2.31, -6.68, 22.84], [0.0, -8.01, 25.12], [-4.63, -8.01, 25.12], [-6.94, -1.33, 26.8], [0.05, -5.33, 26.93], [2.32, -6.68, 28.88], [-2.23, -6.71, 28.67], [-6.95, -1.33, 30.66], [-6.95, -1.33, 57.09], [-2.3, -1.72, 56.99], [-4.98, -2.5, 56.99], [0.31, -7.8, 56.99], [-3.87, -1.33, 56.16], [-0.78, -6.67, 54.98], [-5.42, -1.05, 54.81], [-7.48, -2.8, 54.81], [-7.96, -0.14, 54.81], [-6.95, -1.33, 53.67], [0.76, -1.59, 52.58], [-1.77, -7.87, 52.58], [-5.95, -2.55, 52.58], [-3.86, -1.33, 52.46], [-0.78, -6.68, 51.26], [-2.38, -1.04, 50.39], [-4.35, -2.77, 50.39], [-4.86, -0.19, 50.39], [-6.95, -1.33, 50.08], [-3.86, -1.33, 48.34], [0.82, -1.63, 48.03], [-1.83, -7.91, 48.03], [-5.95, -2.47, 48.03], [-5.41, -4.0, 47.16], [-6.95, -1.33, 45.96], [-2.32, -1.08, 45.83], [-4.42, -2.8, 45.83], [-4.86, -0.12, 45.83], [-3.86, -1.33, 44.72], [-5.41, -1.59, 43.61], [1.32, -7.88, 43.61], [-2.86, -2.55, 43.61], [-5.41, -4.0, 43.48], [-6.95, -1.33, 42.28], [-8.54, -1.04, 41.41], [-5.89, -0.1, 41.41], [-6.41, -2.86, 41.41], [-3.86, -1.33, 41.1], [-0.78, -1.33, 39.36], [-5.35, -1.63, 39.05], [1.25, -7.91, 39.05], [-2.86, -2.47, 39.05], [-6.95, -1.33, 38.18], [-3.9, -1.38, 37.01], [-8.52, -1.11, 36.91], [-5.98, -0.08, 36.91], [-6.36, -2.79, 36.9], [-5.4, -4.04, 35.73], [-2.16, -1.55, 34.32], [-4.82, -2.46, 34.77], [0.32, -7.97, 34.87], [-6.95, -1.33, 34.63], [-4.02, -1.35, 33.34], [-5.55, -0.64, 32.66], [-7.06, -2.88, 32.66], [-8.24, -0.46, 32.65], [-1.09, -1.02, 31.99], [2.3, -6.67, 57.09], [-2.3, -7.06, 56.99], [4.27, -7.84, 56.99], [-4.32, -5.12, 56.99], [-3.87, -6.67, 56.16], [-5.41, -4.0, 54.98], [-5.42, -6.4, 54.81], [-2.85, -0.13, 54.81], [1.3, -5.49, 54.81], [2.3, -6.68, 53.67], [0.76, -6.93, 52.58], [2.86, -5.2, 52.58], [3.31, -7.89, 52.58], [-3.86, -6.68, 52.46], [-5.41, -4.0, 51.26], [-2.38, -6.38, 50.39], [-8.98, -0.1, 50.39], [-4.86, -5.53, 50.39], [2.3, -6.68, 50.08], [-3.86, -6.67, 48.34], [0.82, -6.97, 48.03], [2.79, -5.24, 48.03], [3.3, -7.82, 48.03], [-0.78, -1.33, 47.16], [2.3, -6.67, 45.96], [-2.32, -6.42, 45.83], [-9.05, -0.13, 45.83], [-4.86, -5.46, 45.83], [-3.86, -6.68, 44.72], [3.84, -6.93, 43.61], [-3.31, -5.21, 43.61], [-2.86, -7.89, 43.61], [-0.78, -1.33, 43.48], [2.3, -6.68, 42.28], [0.71, -6.38, 41.41], [-5.89, -5.44, 41.41], [-1.78, -0.19, 41.41], [-3.86, -6.68, 41.1], [-0.78, -6.67, 39.36], [3.9, -6.97, 39.05], [-3.37, -5.24, 39.05], [-2.86, -7.82, 39.05], [2.3, -6.67, 38.18], [-3.81, -6.68, 37.01], [0.78, -6.32, 36.84], [-5.89, -5.54, 36.83], [-1.87, -0.14, 36.82], [-0.81, -1.32, 35.73], [-2.4, -6.94, 34.77], [4.42, -7.74, 34.86], [-4.51, -5.09, 34.34], [2.3, -6.67, 34.59], [-3.77, -6.8, 33.34], [-5.4, -6.65, 32.41], [-3.09, -0.01, 32.4], [1.51, -5.32, 32.38], [-0.37, -6.56, 31.99], [-2.33, -4.0, 57.09], [2.33, -4.39, 56.99], [-0.36, -5.17, 56.99], [0.31, -2.45, 56.99], [0.76, -4.0, 56.16], [-0.78, -1.33, 54.98], [-0.79, -3.73, 54.81], [-2.85, -5.47, 54.81], [-3.33, -2.81, 54.81], [-2.32, -4.0, 53.67], [-3.87, -4.26, 52.58], [-1.77, -2.53, 52.58], [-1.32, -5.22, 52.58], [0.76, -4.0, 52.46], [-0.78, -1.33, 51.26], [-7.0, -3.71, 50.39], [0.27, -5.44, 50.39], [-0.24, -2.86, 50.39], [-2.32, -4.0, 50.08], [0.76, -4.0, 48.34], [-3.81, -4.3, 48.03], [-1.83, -2.57, 48.03], [-1.32, -5.15, 48.03], [-0.78, -6.67, 47.16], [-2.32, -4.0, 45.96], [-6.94, -3.75, 45.83], [0.21, -5.47, 45.83], [-0.23, -2.79, 45.83], [0.76, -4.0, 44.72], [-0.79, -4.26, 43.61], [1.32, -2.53, 43.61], [1.76, -5.22, 43.61], [-0.78, -6.68, 43.48], [-2.32, -4.0, 42.28], [-3.92, -3.71, 41.41], [-1.27, -2.77, 41.41], [-1.78, -5.53, 41.41], [0.76, -4.0, 41.1], [-5.41, -4.0, 39.36], [-0.73, -4.3, 39.05], [1.25, -2.57, 39.05], [1.76, -5.15, 39.05], [-2.32, -4.0, 38.18], [0.74, -3.94, 37.01], [-3.86, -3.85, 36.84], [-1.44, -2.75, 36.82], [-1.7, -5.38, 36.81], [-0.75, -6.66, 35.73], [2.18, -4.31, 34.85], [-0.28, -5.37, 34.32], [0.26, -2.61, 34.77], [-2.31, -4.0, 34.33], [0.82, -3.86, 33.33], [-0.7, -3.43, 32.39], [-2.64, -5.69, 32.39], [-3.63, -2.87, 32.39], [-5.51, -4.41, 31.99]], "relaxed_positions_A": [[-2.34, -4.02, 6.91], [-4.65, -5.36, 8.85], [-2.29, -1.33, 8.82], [0.02, -2.67, 10.64], [-4.65, -2.68, 10.65], [-2.31, -4.01, 12.44], [0.0, 0.0, 12.44], [-2.31, -1.34, 14.72], [-4.63, -5.34, 14.72], [-4.63, -2.67, 17.0], [0.0, -2.67, 17.0], [-6.94, -4.01, 18.78], [-2.31, -4.01, 18.78], [-2.31, -1.34, 20.56], [-4.63, -5.34, 20.56], [0.0, -2.67, 22.84], [-4.63, -2.67, 22.84], [-2.31, -4.01, 25.12], [-6.94, -4.01, 25.12], [-4.65, -5.37, 26.92], [-2.33, -1.3, 26.92], [-0.0, -2.6, 28.65], [-4.69, -2.7, 28.65], [-2.32, -4.0, 30.5], [-4.65, -0.02, 6.91], [-6.96, -1.35, 8.85], [0.02, -5.33, 8.82], [2.33, -6.67, 10.64], [-2.33, -6.69, 10.65], [-4.63, 0.0, 12.44], [2.31, -4.01, 12.44], [0.0, -5.34, 14.72], [-6.94, -1.34, 14.72], [-2.31, -6.68, 17.0], [2.31, -6.68, 17.0], [-9.25, 0.0, 18.78], [-4.63, 0.0, 18.78], [0.0, -5.34, 20.56], [-6.94, -1.34, 20.56], [2.31, -6.68, 22.84], [-2.31, -6.68, 22.84], [0.0, -8.01, 25.12], [-4.63, -8.01, 25.12], [-6.94, -1.34, 26.8], [0.03, -5.34, 26.92], [2.31, -6.67, 28.79], [-2.26, -6.71, 28.65], [-6.95, -1.33, 30.69], [-6.96, -1.33, 57.14], [-2.3, -1.71, 57.04], [-4.98, -2.5, 57.04], [0.3, -7.79, 57.04], [-3.87, -1.33, 56.21], [-0.78, -6.67, 55.03], [-5.42, -1.05, 54.86], [-7.48, -2.79, 54.86], [-7.96, -0.14, 54.86], [-6.95, -1.33, 53.72], [0.76, -1.59, 52.63], [-1.77, -7.87, 52.63], [-5.95, -2.54, 52.63], [-3.86, -1.33, 52.51], [-0.78, -6.67, 51.31], [-2.38, -1.03, 50.44], [-4.35, -2.77, 50.44], [-4.87, -0.19, 50.44], [-6.95, -1.33, 50.13], [-3.87, -1.33, 48.39], [0.82, -1.63, 48.08], [-1.83, -7.91, 48.08], [-5.95, -2.47, 48.08], [-5.41, -4.0, 47.21], [-6.95, -1.33, 46.01], [-2.32, -1.07, 45.88], [-4.42, -2.8, 45.88], [-4.86, -0.11, 45.88], [-3.86, -1.33, 44.77], [-5.41, -1.59, 43.66], [1.32, -7.87, 43.66], [-2.87, -2.55, 43.66], [-5.41, -4.0, 43.53], [-6.95, -1.33, 42.33], [-8.54, -1.03, 41.46], [-5.89, -0.1, 41.46], [-6.41, -2.86, 41.46], [-3.87, -1.33, 41.14], [-0.78, -1.33, 39.41], [-5.35, -1.63, 39.09], [1.25, -7.91, 39.09], [-2.86, -2.47, 39.1], [-6.95, -1.33, 38.23], [-3.9, -1.38, 37.04], [-8.51, -1.12, 36.94], [-5.98, -0.08, 36.94], [-6.35, -2.79, 36.93], [-5.4, -4.03, 35.77], [-2.18, -1.55, 34.39], [-4.81, -2.47, 34.79], [0.3, -7.96, 34.88], [-6.95, -1.33, 34.67], [-4.01, -1.35, 33.37], [-5.55, -0.66, 32.67], [-7.07, -2.88, 32.67], [-8.23, -0.45, 32.67], [-1.08, -1.03, 32.03], [2.3, -6.67, 57.14], [-2.3, -7.05, 57.04], [4.27, -7.84, 57.04], [-4.32, -5.12, 57.04], [-3.87, -6.67, 56.21], [-5.41, -4.0, 55.03], [-5.42, -6.39, 54.86], [-2.85, -0.12, 54.86], [1.3, -5.48, 54.86], [2.3, -6.67, 53.72], [0.76, -6.93, 52.63], [2.86, -5.2, 52.63], [3.31, -7.88, 52.63], [-3.86, -6.67, 52.51], [-5.41, -4.0, 51.31], [-2.38, -6.38, 50.44], [-8.98, -0.1, 50.44], [-4.87, -5.53, 50.44], [2.3, -6.67, 50.13], [-3.87, -6.67, 48.39], [0.82, -6.97, 48.08], [2.79, -5.24, 48.08], [3.3, -7.81, 48.08], [-0.78, -1.33, 47.21], [2.3, -6.67, 46.01], [-2.32, -6.42, 45.88], [-9.05, -0.13, 45.88], [-4.86, -5.46, 45.88], [-3.86, -6.67, 44.77], [3.84, -6.93, 43.66], [-3.31, -5.2, 43.66], [-2.87, -7.89, 43.66], [-0.78, -1.33, 43.53], [2.3, -6.67, 42.33], [0.71, -6.38, 41.46], [-5.89, -5.44, 41.46], [-1.78, -0.19, 41.46], [-3.87, -6.67, 41.14], [-0.78, -6.67, 39.41], [3.9, -6.97, 39.09], [-3.38, -5.24, 39.09], [-2.86, -7.81, 39.1], [2.3, -6.67, 38.23], [-3.81, -6.68, 37.03], [0.79, -6.33, 36.87], [-5.9, -5.53, 36.87], [-1.86, -0.14, 36.87], [-0.81, -1.32, 35.77], [-2.4, -6.93, 34.79], [4.42, -7.76, 34.88], [-4.51, -5.11, 34.4], [2.3, -6.67, 34.62], [-3.77, -6.79, 33.37], [-5.4, -6.64, 32.44], [-3.08, -0.02, 32.43], [1.5, -5.34, 32.43], [-0.38, -6.57, 32.03], [-2.33, -4.0, 57.14], [2.33, -4.38, 57.04], [-0.36, -5.17, 57.04], [0.3, -2.45, 57.04], [0.76, -4.0, 56.21], [-0.78, -1.33, 55.03], [-0.79, -3.72, 54.86], [-2.85, -5.47, 54.86], [-3.33, -2.81, 54.86], [-2.32, -4.0, 53.72], [-3.87, -4.26, 52.63], [-1.77, -2.53, 52.63], [-1.32, -5.21, 52.63], [0.76, -4.0, 52.51], [-0.78, -1.33, 51.31], [-7.0, -3.7, 50.44], [0.27, -5.44, 50.44], [-0.24, -2.86, 50.44], [-2.32, -4.0, 50.13], [0.76, -4.0, 48.39], [-3.81, -4.3, 48.08], [-1.83, -2.57, 48.08], [-1.32, -5.14, 48.08], [-0.78, -6.67, 47.21], [-2.32, -4.0, 46.01], [-6.94, -3.75, 45.88], [0.21, -5.47, 45.88], [-0.23, -2.78, 45.88], [0.76, -4.0, 44.77], [-0.79, -4.26, 43.66], [1.32, -2.53, 43.66], [1.76, -5.22, 43.66], [-0.78, -6.67, 43.53], [-2.32, -4.0, 42.33], [-3.92, -3.7, 41.46], [-1.27, -2.77, 41.46], [-1.78, -5.53, 41.46], [0.76, -4.0, 41.14], [-5.41, -4.0, 39.41], [-0.73, -4.3, 39.09], [1.25, -2.57, 39.09], [1.76, -5.14, 39.1], [-2.32, -4.0, 38.23], [0.74, -3.95, 37.03], [-3.85, -3.85, 36.86], [-1.44, -2.76, 36.86], [-1.69, -5.39, 36.86], [-0.75, -6.66, 35.77], [2.19, -4.3, 34.87], [-0.27, -5.34, 34.39], [0.25, -2.61, 34.79], [-2.32, -4.0, 34.37], [0.82, -3.86, 33.36], [-0.7, -3.43, 32.41], [-2.65, -5.69, 32.41], [-3.63, -2.88, 32.41], [-5.52, -4.4, 32.03]], "largest_force_eV_per_A": 0.048}, "notes_on_the_results": {"warnings": ["KPrTe₂'s bare levels, and so the dipole, are those of its partly filled plane, and may be far from a real surface's. So may the line-up, where the crystals hardly bond.", "In the slab of La₄Ti₃O₁₂, the elements' potentials have shifted from the bulk's by amounts that differ by 0.43 eV, and their mean places its edges.", "The joined cell has rearranged, moving an atom of K in KPrTe₂ by 2.7 Å, and another search could end elsewhere."]}, "run_times": ["structure search with the learned potential PET-MAD and D3 (219 atoms): 458 s on 16 vCPUs (Intel Xeon).", "r²SCAN+rVV10 potentials and edges of a bulk crystal in our DFT code, 2 runs (4 to 19 atoms): 7 to 8 s each on 16 vCPUs (AMD EPYC, Intel Xeon).", "HSE06 band edges of a bulk crystal in our DFT code (4 atoms): 36 s on 16 vCPUs (AMD EPYC).", "HSE06 band edges of a bulk crystal in our DFT code (19 atoms): 15 s on 60 vCPUs (AMD EPYC).", "r²SCAN+rVV10 relaxation of a slab in our DFT code, 3 runs (48 to 219 atoms): 78 to 1,112 s each on 16 vCPUs (AMD EPYC, Intel Xeon).", "r²SCAN+rVV10 single point of a slab in our DFT code (219 atoms): 591 s on 60 vCPUs (Intel Xeon).", "r²SCAN+rVV10 single point of a slab in our DFT code, 2 runs (48 to 171 atoms): 66 to 310 s each on 16 vCPUs (AMD EPYC)."]}